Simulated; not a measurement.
{"formula": "GeB3", "space_group": "Imma", "property": "lattice thermal conductivity", "of": {"temperature_K": 600}, "method": {"name": "the phonons' Boltzmann equation with three-phonon, four-phonon and isotope scattering, and wave-like tunnelling between branches, on forces from r²SCAN", "program": "The DFT code, phono3py 4.13 and FourPhonon 1.3, with our own scripts for the force constants", "known_error": "Our test against measurement left out runs that failed such a check."}, "notes": ["An element's sites are numbered in the order in which the structure lists them.", "Wavevectors q are in the reciprocal axes of the conventional cell.", "The remaining notes are on the crystal's structure and ground state.", "The gap in r²SCAN is typically 20 to 30% too narrow, by our tests."], "caution": "Some of these results are doubtful; see the notes after them.", "values": {"conductivity_W_per_m_K": null}, "structure": {"cell": {"a": 8.471, "b": 12.801, "c": 6.273}, "sites": [["Ge", "8h", 0, 0.1521, 0.0037], ["Ge", "8i", 0.2262, 0.25, 0.5595], ["B", "8h", 0, 0.0673, 0.7254], ["B", "8h", 0, 0.072, 0.2803], ["B", "16j", 0.1086, 0.1099, 0.5031], ["B", "16j", 0.1749, 0.0015, 0.3449]], "relaxed_in": "r²SCAN", "starting_structure": "a guess, made by putting other elements into another crystal's structure, and relaxing or resizing it with learned potentials"}, "ground_state": {"method": "r²SCAN", "program": "dft", "energy_above_hull_meV_per_atom": 0, "magnetic_order": "none"}, "notes_on_the_results": {"notes": ["The conductivity isn't settled, since the mesh of phonons is too coarse for it.", "The solution itself came to 13.0 W/(m K), as a mean over directions. That and the figures below may be far off, and count as no values. The force constants were fitted to the forces in 46 randomly displaced supercells, with Born charges found by perturbation theory with r²SCAN.", "By direction, the solution came to 12.9 W/(m K) along a, 11.1 along b and 15.1 along c.", "The heat capacity is 3.25 MJ/(m³ K). In displacements as large as classical thermal motion's, the cubic forces are 18% of the harmonic ones. The strongest bonds set that figure, which says little of a loosely held atom. Over all the modes, most of which carry little heat, the phonons' widths are on average 0.8% of their frequencies. Four-phonon collisions make 6% of the scattering of those that carry the heat.", "Half of the heat is carried by phonons below 80 cm⁻¹, and nine tenths below 376, in a spectrum that reaches 1048. Half is carried by free paths of over 82 nm, in modes that hold 0.33% of the heat capacity. Half is carried by phonons that are faster than 4.6 km/s, and half by those that live longer than 19 ps. These medians follow whichever modes still carry the heat, so more scattering can raise them.", "By frequency, in steps of 50 cm⁻¹ from zero, the shares of the heat are 13, 48, 9, 8, 2, 2, 5, 5 and 3%, with 5% above 450. By branch, counted from the lowest at each wavevector, the first 6 carry 26, 23, 16, 0, 1 and 1%, and the other 90 together 32%.", "These are the 8 modes with the largest shares of the heat on this mesh of 150 wavevectors, each with its number of equivalent wavevectors, its frequency, speed and lifetime, and their joint share: branch 1 at q = (0, 0, 1/5), ×2, 57 cm⁻¹, 5.3 km/s, 91 ps, 7.5%; branch 1 at q = (0, 1/3, 0), ×2, 45 cm⁻¹, 4.9 km/s, 100 ps, 5.7%; branch 2 at q = (1/5, 0, 0), ×2, 44 cm⁻¹, 5.2 km/s, 100 ps, 5.3%; branch 3 at q = (0, 1/3, 0), ×2, 81 cm⁻¹, 8.8 km/s, 30 ps, 5.2%; branch 1 at q = (1/5, 1/3, 0), ×4, 61 cm⁻¹, 4.7 km/s, 58 ps, 4.8%; branch 2 at q = (0, 0, 1/5), ×2, 58 cm⁻¹, 4.7 km/s, 54 ps, 3.5%; branch 3 at q = (1/5, 0, 0), ×2, 64 cm⁻¹, 7.4 km/s, 32 ps, 3.3%; branch 2 at q = (1/5, 1/3, 0), ×4, 64 cm⁻¹, 4.6 km/s, 34 ps, 2.7%. The modes nearest Γ also stand for the longer waves that the mesh misses, so their shares, and those of the lowest frequencies, depend on the mesh.", "It would be 7% higher without four-phonon scattering, 10% higher with one isotope of each element, and the same by relaxation times, which treat every collision as resisting the flow. Tunnelling between modes gives 3% of it, or 0.38 W/(m K), which is left out of the shares of the heat above. Our own correction for the longest sound waves, which phono3py's mesh samples poorly, gives 21% of the conductivity. In grains of 100 nm, whose walls scatter every phonon, it is 6.92 W/(m K), or 53% as much. Of the heat in those grains, tunnelling aside, half is carried below 173 cm⁻¹ and nine tenths below 440, and the lowest three branches carry 39%. With the bulk crystal's tunnelling, the conductivity within such a grain is 7.57 W/(m K) along a, 4.85 along b and 8.34 along c. Tunnelling isn't calculated again for the mean values without four-phonon scattering, with one isotope of each element and in grains, but is held at 0.38 W/(m K).", "By the fitted force constants, the lowest optical mode at Γ is 117 cm⁻¹, moving the atoms mostly along c, with 98% of its kinetic energy on Ge (96% on Ge2); and the lowest mode of the waves that double the cell, at q = (0, 1/2, 1/2), is 98 cm⁻¹, with 96% of its kinetic energy on Ge (57% on Ge2 and 39% on Ge1).", "A separate calculation of its harmonic spectrum, by frozen waves, found no imaginary mode at its own wavevectors."]}, "run_times": {"this_property": ["Drawing of randomly displaced supercells: 4 s on 4 vCPUs (AMD EPYC).", "r²SCAN single point, 50 runs: from 10 s (96 atoms, 4 k-points) to 59 s (160 atoms, 12 k-points) on 16 vCPUs (AMD EPYC), summing to 22 min.", "r²SCAN DFPT permittivity and Born charges with their ground state (32 atoms, 72 k-points, further k-points of its own for the field's response): 41 s on 16 vCPUs (AMD EPYC).", "phono3py and FourPhonon, phonon Boltzmann transport with three-phonon scattering and randomly sampled four-phonon processes, after a fit of force constants to given forces (32 atoms, 150 three-phonon q-points): 5.3 min on 16 vCPUs (AMD EPYC).", "Together these used 7.4 vCPU-hours."]}}